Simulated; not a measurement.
{"material": "Pm-3m TbMg(100) on Cmc2₁ Bi₂SiO₅(110)", "family": "metals on semiconductors and insulators", "design": {"substrate": "Bi2SiO5", "film": "TbMg", "fit": 1}, "method": "Our DFT code. r²SCAN+rVV10 with PAW at 480 eV and a dipole correction, on two stoichiometric slabs that meet at one interface, in vacuum. A metal's slab is about 12 Å thick, and another's about 18 to 22 Å, or less in the densest crystals. The learned potential PET-MAD, with D3, thins the strained film, relaxes each slab's far face, and searches the placings of a few stored endings. It moves a magnetic metal, and some other magnets, only as a whole, and those thin as a usual metal does. For up to three pairs of endings, DFT then relaxes up to 6 Å on each side of the interface, with the rest of the film rigid, and the same atoms of each slab alone. The values are those of the pair with the highest work of separation less the cost of its two cuts, which is the potential's less what the bare slabs gain in DFT. Band edges are the unstrained bulk crystals' in HSE06, plus spin–orbit shifts from r²SCAN in VASP where an element is as heavy as Cu (in a magnet, only with Se, Br, Te or I). They are lined up by the atoms' potentials in each slab's middle, and followed to the interface along any field there. Where a metal's carriers enter r²SCAN's own bands, they are read just behind the relaxed atoms. The crystals were relaxed once beforehand in VASP's r²SCAN+rVV10, and PET-MAD ranked their faces.", "check_against_measurements": {"summary": "The barriers were compared with published measurements on 249 pairs, whatever face was measured and with a pair's two barriers related by its measured gap, and were 0.45 eV off for electrons and 0.53 for holes (root mean square), with the largest misses on wide gaps. Their differences between two substrates under one metal beat predicting none, though for electrons only narrowly without the gaps of over 5 eV, but those between two metals on one substrate didn't: they were 0.44 eV off against 0.38, though 70% of those measured at 0.2 eV or more had the right sign. The works were compared with those of 62 pairs, mostly from liquid drops on ceramics or glass and then raised by 28% (the median by which the solid metals' calculated surface energies exceed their liquids' measured surface tensions), and were 0.76 J/m² too high on average, most of all on nitrides, SiC and diamond, and their differences were worse than predicting none (1.04 against 0.54 J/m²). The dipole is unchecked. Where two metals' barriers were calculated to differ by 0.65 eV or more, the measured difference was typically a third of that, so a ranking of metals is the calculation's, and may not hold in real contacts. The 25 electron barriers that were calculated at 0.6 eV or less, with 1.5 eV or more for holes, were 0.5 eV too low on average. About a fifth of the library was added after this comparison: most of its magnets, ordered alloys and semimetals, every crystal of over 24 atoms, and those with Pr, Nd or a noble gas. Eleven electron barriers with those metals, seven of them Cr's, were then 0.77 eV off, or 0.43 without Cr on BN, which was 2.2 eV too low. Three more were stopped unfinished.", "properties": {"electron barrier": {"bar": "missed, with an error in a change of substrate of 0.63 eV, against a bar of 0.40 and 1.31 for predicting no change", "least_change_taken_as_resolved": "0.65 eV"}, "hole barrier": {"bar": "missed, with an error in a change of substrate of 0.80 eV, against a bar of 0.40 and 1.71 for predicting no change", "least_change_taken_as_resolved": "0.8 eV"}}, "failed": {"a barrier's change between two metals on one substrate": "an error of 0.44 eV, against a bar of 0.40 and 0.38 for predicting no change", "work of separation": "an error in a change of 1.04 J/m², against a bar of 0.45 and 0.54 for predicting no change"}}, "known_limit": "Against measurements of liquid metals on crystals with a gap, this method's works of separation did worse than predicting no change. They are those of ideal, clean faces, and can be many times the measured ones, above all on diamond, SiC and nitrides. Where our DFT code holds a lanthanide's 4f shell in the core, it uses pslibrary's PAW files with an added f projector. That projector was set by agreement with VASP, so a repeat in VASP isn't wholly independent. Our DFT code often warns that a k-mesh, which is shifted off Γ, lacks the crystal's symmetry. For 107 bulk crystals with that warning, the HSE06 gaps were within 0.1 eV of VASP's. Its effect on the slabs is untested.", "no_result": "In the learned potential PET-MAD the two crystals' atoms mix at once, so the search found no abrupt interface.", "run_times": ["HSE06 band edges of a bulk crystal in our DFT code (16 atoms): 21 s on 16 vCPUs (AMD EPYC).", "r²SCAN+rVV10 potentials and edges of a bulk crystal in our DFT code (16 atoms): 6 s on 16 vCPUs (AMD EPYC)."]}